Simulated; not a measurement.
{"film": "amorphous Ga–Zn oxide (Ga:Zn = 2:1)", "defect": "one added F", "series": "Added F atoms in amorphous Ga–Zn oxide (Ga:Zn = 2:1), from site to site", "method": "Plane-wave PAW DFT in our DFT code, at the one k-point (¼, ¼, ¼) and at the film's own fixed lattice. r²SCAN found the structures, with the middle of a smooth cutoff at 330 eV in the searches and then at 540 eV. HSE06, DD-PBE0 and HISS are single points at those structures, at 510 eV. DD-PBE0 has 1/ε∞ = 0.313 of exact exchange, by the film's calculated ε∞, and HISS is a double range-separated hybrid. An even number of electrons was relaxed without spin, and then tested for a lower magnetic state in r²SCAN, but not in the hybrids. \"HSE06, relaxed\" is no single point, but has each structure converged again in HSE06. At each charge DFT relaxed starting structures about the site. Where a first round of those gave a form of the wanted sort, with an even number of electrons, a learned potential proposed more. The lowest form of that sort was taken, which needn't be the lowest in the cell. Where hops were searched, it then settled, step by step, into any lower minimum that it reaches with its charge kept, either over less than 0.2 eV or, if that minimum is no hop away, by a way no higher than its lowest hop. The film wasn't annealed about it. Only the ion F⁻ was searched, between the film's atoms or in the place of an O that it pushes out. The first starts lay within about 3.5 Å of the chosen O, and were followed wherever they relaxed to. A hop moves the defect by over 1.5 Å, or changes which anions are bonded to each other. It keeps its charge all the way, and in r²SCAN has a barrier back of at least 0.15 eV. Ways on which the charge leaves for a band weren't aimed at, and don't count. A move of under 2.5 Å counts only if the ion both loses a metal and gains one. Changing places with an O was hardly searched. A hop may only cross the void that it's in, and leaving that can take several times as much, so the lowest doesn't show how mobile it is. A hop's barrier is r²SCAN's highest saddle over the start, with no zero-point energy or correction for images. Where it has several, those within 0.1 eV of that one were tested too, and some lower ones, as where its prefactor is large. Its rate adds the waiting time over any of them that lengthens the wait by a quarter or more in some method. An untested one may still be the slowest. A rate is along that one way, and counts no time in any minimum but the start. A hop's end may fall further. A single hop may be undone, so these aren't the activation energies of diffusion. Climbing-image nudged elastic bands (NEBs) ran towards the likeliest neighbouring minima. A saddle was sought at each hump, and any that converged was relaxed down both sides, until saddles, or NEBs with no hump, joined the two ends, or a few rounds had run. The lowest hops found are given, with each sort of end in turn. Rates are from harmonic transition-state theory with quantum modes and no thermal expansion, times Skodje and Truhlar's tunnelling factor for a parabolic barrier. A prefactor is one saddle's rate divided by exp(−barrier/kT), so it includes the zero-point energy, which the barrier leaves out. Every method's rate has r²SCAN's prefactor, in which any other mode within 15 cm⁻¹ of zero counts as 15. The modes are the whole cell's, at the lower cutoff. Structures and charges are r²SCAN's. A way that was still unjoined after a few rounds of NEBs was dropped, unless those put it under every joined hop, in which case more were run. In, Ga and Zn count as bonded to O, F or N within 2.65, 2.35 and 2.5 Å, and to Cl within 0.35 more. Two anions are bonded within 2.1 Å, or 2.3 with Cl. A metal's count of O leaves out an added O₂. Its bond to O is broken or made if it passes that length by 0.15 Å on both sides.", "film's_making": "The film is modelled by 8 cubic, periodic and stoichiometric cells of 168 atoms, with no surface and no hydrogen of their own. A learned potential cooled each from a melt, at 10 K/ps from 1,900 to 700 K, at no pressure. r²SCAN relaxed the cells to zero pressure, though a cube keeps a shear stress of about 1 GPa, and aged them: it put a vacancy (neutral, and +2) or a proton at each O, or a hydride beside each metal atom, relaxed, undid that and relaxed again, and kept any form that was over 0.04 eV lower with no O–O or metal–metal bond. A wider search can still find lower ones. A sputtered or ALD film isn't made so, and its structure may differ.", "known_errors": "At 14 sites of seven such defects in two compositions, r²SCAN's search was repeated with about twice the starts and paths. Two, of F and Cl in an O's place, found lower starts and hadn't ended. Of the others' 14 lowest barriers, eight stayed within 0.05 eV, and six fell, by 3 to 23%, so a lower hop is often missed. Converged again in cells four times as large, in r²SCAN at the lower cutoff, 13 barriers moved by 0.06 eV (root mean square; 4% of their mean), and one of them by about 20%. Another, which moves 26 atoms, didn't converge there. At the same structures, 94 r²SCAN barriers, none of them O₂'s, differed in VASP by 0.05 eV (root mean square; 4% of their mean), and the oxide ion's by 9%. Against the RPA at the same structures, 131 barriers of F, Cl, N₂ and the oxide ion differed by 8% in r²SCAN, 4% in HSE06, 5% in DD-PBE0 and 14% in HISS (root mean squares, over their mean of 1.3 eV). These defects' prefactors weren't tested, and nor was the harmonic approximation.", "lab_check": "We know of no measured barrier or rate that is surely this defect's, so these values are unchecked.", "cell": {"atoms": "Ga48 Zn24 O96", "side_Å": 12.94, "film's_density_g/cm³": 5.08}, "site": "cell 8, site 148, an O that was chosen at random, apart from its cell's others", "charges": [{"charge": "−1", "start": {"it_is": "a fluoride ion", "its_anions": [{"atom": "F", "its_metals_(and_how_many_O_each_has)": "Ga at 1.92 Å (4 O), Zn at 2.09 Å (4 O)", "Bader_charge_e": -0.79}]}, "search": "42 relaxations at neighbouring places, 52 NEBs and 62 saddles, some of which may be the same", "hops": [{"hop": "F moves to another place", "its_move_Å": 4.31, "its_metals": {"kept": "Zn", "lost": "Ga", "gained": "Zn2"}, "saddles_on_the_way": 3, "film's_change": {"furthest_move": "F by 4.31 Å", "move_over_0.5_Å": "1 F, 6 O and 1 Zn", "bonds_broken": "2 Zn–O", "bonds_made": "1 Ga–O and 2 Zn–O"}, "saddle": {"its_unstable_mode_moves_most": "F", "its_anions": [{"atom": "F", "its_metals_(and_how_many_O_each_has)": "Zn at 2.03 Å (4 O), Ga at 2.10 Å (4 O)", "Bader_charge_e": -0.81}], "atoms_within_3.5_Å_of_the_moving_F_xyz": "F 0.00 0.00 0.00; Zn 0.56 -0.14 -1.95; Ga -0.16 -2.10 0.03; O -1.04 -1.54 -1.62; O 1.53 -1.89 -0.79; O -0.39 1.21 2.23; Zn -1.82 1.75 1.08; O 0.14 1.77 -2.10; O -0.85 -1.97 1.73; Zn -2.40 -0.08 -1.38; Ga 1.39 1.37 2.00; O 1.93 2.22 0.42; Zn -0.68 -0.53 2.95; Ga 0.68 2.90 -0.78; Zn 2.97 -0.97 0.24; O 2.62 -0.06 1.91; O -0.82 3.24 0.23; O -3.30 1.01 -0.02", "imaginary_wavenumber_cm⁻¹": 52}, "end": {"it_is": "a fluoride ion", "its_anions": [{"atom": "F", "its_metals_(and_how_many_O_each_has)": "Zn at 2.02 Å (4 O), Zn at 2.09 Å (4 O), Zn at 2.24 Å (4 O)", "Bader_charge_e": -0.81}]}, "end_over_the_start_eV": {"r²SCAN": 1.02, "HSE06": 1.1, "DD-PBE0": 1.12, "HISS": 1.2, "HSE06, relaxed": 1.1}, "barrier_eV": {"r²SCAN": 1.36, "HSE06": 1.49, "DD-PBE0": 1.56, "HISS": 1.72, "HSE06, relaxed": 1.49}, "barrier's_range_across_methods": {"eV": 0.36, "percent_of_their_mean": 24}, "zero-point_change_eV": -0.05, "rates": {"100 °C": {"prefactor_THz": 62.0, "log10_of_the_rate_per_second": {"r²SCAN": -4.6, "HSE06": -6.3, "DD-PBE0": -7.3, "HISS": -9.5, "HSE06, relaxed": -6.3}, "range_in_decades": 4.8}, "250 °C": {"prefactor_THz": 50.0, "log10_of_the_rate_per_second": {"r²SCAN": 0.6, "HSE06": -0.7, "DD-PBE0": -1.4, "HISS": -2.9, "HSE06, relaxed": -0.6}, "range_in_decades": 3.5}, "400 °C": {"prefactor_THz": 46.0, "log10_of_the_rate_per_second": {"r²SCAN": 3.5, "HSE06": 2.5, "DD-PBE0": 2.0, "HISS": 0.8, "HSE06, relaxed": 2.5}, "range_in_decades": 2.7}}}, {"hop": "F moves to another place", "its_move_Å": 3.09, "its_metals": {"kept": "none", "lost": "GaZn", "gained": "Ga2Zn"}, "saddles_on_the_way": 3, "film's_change": {"furthest_move": "F by 3.09 Å", "move_over_0.5_Å": "1 F, 1 Zn and 3 O", "bonds_broken": "1 Ga–O and 2 Zn–O", "bonds_made": "2 Zn–O"}, "saddle": {"its_unstable_mode_moves_most": "F", "its_anions": [{"atom": "F", "its_metals_(and_how_many_O_each_has)": "Zn at 2.05 Å (4 O), Zn at 2.50 Å (4 O)", "Bader_charge_e": -0.83}], "atoms_within_3.5_Å_of_the_moving_F_xyz": "F 0.00 0.00 0.00; Zn -0.82 -0.05 -1.88; Zn -1.76 1.70 0.49; O -1.05 1.92 -1.29; O -0.77 1.16 2.22; O 0.87 -1.31 -2.14; Ga 1.06 1.40 2.08; Ga 0.78 2.49 -1.07; O 1.43 2.46 0.64; O 2.04 -0.19 2.09; Ga -1.46 -0.54 2.52; O -2.33 -1.20 -1.51; O -2.14 -1.76 1.34; Ga 2.24 -0.17 -2.14; O 1.45 1.50 -2.55; O 3.21 0.41 -0.69", "imaginary_wavenumber_cm⁻¹": 81}, "end": {"it_is": "a fluoride ion", "its_anions": [{"atom": "F", "its_metals_(and_how_many_O_each_has)": "Ga at 2.11 Å (4 O), Ga at 2.15 Å (4 O), Zn at 2.29 Å (4 O)", "Bader_charge_e": -0.82}]}, "end_over_the_start_eV": {"r²SCAN": 1.14, "HSE06": 1.18, "DD-PBE0": 1.17, "HISS": 1.2, "HSE06, relaxed": 1.18}, "barrier_eV": {"r²SCAN": 1.37, "HSE06": 1.43, "DD-PBE0": 1.45, "HISS": 1.5, "HSE06, relaxed": 1.43}, "barrier's_range_across_methods": {"eV": 0.13, "percent_of_their_mean": 9}, "zero-point_change_eV": -0.04, "rates": {"100 °C": {"prefactor_THz": 69.0, "log10_of_the_rate_per_second": {"r²SCAN": -4.6, "HSE06": -5.4, "DD-PBE0": -5.7, "HISS": -6.4, "HSE06, relaxed": -5.5}, "range_in_decades": 1.8}, "250 °C": {"prefactor_THz": 63.0, "log10_of_the_rate_per_second": {"r²SCAN": 0.6, "HSE06": 0.1, "DD-PBE0": -0.1, "HISS": -0.7, "HSE06, relaxed": 0.0}, "range_in_decades": 1.3}, "400 °C": {"prefactor_THz": 60.0, "log10_of_the_rate_per_second": {"r²SCAN": 3.5, "HSE06": 3.1, "DD-PBE0": 2.9, "HISS": 2.5, "HSE06, relaxed": 3.1}, "range_in_decades": 1.0}}}], "barriers_of_the_other_hops_that_were_found,_in_r²SCAN_at_the_lower_cutoff_eV": [1.4, 1.43, 1.53, 1.57, 1.85, 2.07, 2.38], "notes": ["While its hops were searched, it settled 0.07 eV under the first search's lowest form, in r²SCAN, and they start from there."]}], "note_on_the_runs": "A run of rough relaxations has up to four, with the time of all and the steps of the longest.", "run_times": ["rough r²SCAN relaxations of a search, in our DFT code, 12 runs (169 atoms): 112 to 995 s each on 4 vCPUs (AMD EPYC, AMD EPYC 9755, Intel Xeon).", "rough r²SCAN bands, with their saddles and descents, in our DFT code, 52 runs (169 atoms): 192 to 5,501 s each on 4 vCPUs (AMD EPYC, AMD EPYC 9755, Intel Xeon).", "r²SCAN saddle search and single point, in our DFT code, 2 runs (169 atoms): 266 to 333 s each on 8 vCPUs (AMD EPYC, Intel Xeon).", "single points in HSE06, DD-PBE0, HISS, with the search for lower states, in our DFT code, 4 runs (169 atoms): 38 to 39 s each on one H100.", "HSE06 saddle search and single point, in our DFT code, 2 runs (169 atoms): 25 to 28 s each on one H100.", "r²SCAN relaxation and single point, in our DFT code, 2 runs (169 atoms): 215 to 219 s each on 8 vCPUs (AMD EPYC).", "HSE06 relaxation and single point, in our DFT code, 2 runs (169 atoms): 21 s each on one H100.", "the whole cell's rough r²SCAN force constants, by finite differences, in our DFT code, 3 runs (169 atoms): 200 to 204 s each on one H100."]}